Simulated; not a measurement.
{"material": "Pm-3m YbHg(100) on Ibam SiSe₂(010)", "family": "metals on semiconductors and insulators", "design": {"substrate": "SiSe2", "film": "YbHg", "fit": 1}, "method": "One abrupt interface between two stoichiometric slabs in vacuum, at 0 K, with the film strained to the substrate. Indices are on the axes of each space group's standard setting. Each crystal was relaxed beforehand in r²SCAN+rVV10 in VASP. The learned potential PET-MAD ranked its faces and endings, and with D3 chose the arrangement, and but for magnetic metals and some other magnets set the film's thinning and inner displacements and each slab's far face, which DFT holds as they are. r²SCAN+rVV10 in our DFT code (PAW, 480 eV, dipole correction) relaxed up to 6 Å on each side of the interface, and the same atoms of each slab alone, for up to three pairs of endings. The values are those of the pair with the highest work of separation less the cost of its two cuts, which is the potential's less what the bare slabs gain in DFT. Band edges are those of the unstrained bulk crystals in HSE06, plus any spin–orbit shift from r²SCAN in VASP, lined up by the atoms' potentials in each slab's middle, and followed to the interface along any field there.", "check_against_measurements": {"summary": "The barriers were compared with published measurements on 249 pairs, whatever face was measured and with a pair's two barriers related by its measured gap, and were 0.45 eV off for electrons and 0.53 for holes (root mean square), with the largest misses on wide gaps. Their differences between two substrates under one metal beat predicting none, though for electrons only narrowly without the gaps of over 5 eV, but those between two metals on one substrate didn't: they were 0.44 eV off against 0.38, though 70% of those measured at 0.2 eV or more had the right sign. The works were compared with those of 62 pairs, mostly from liquid drops on ceramics or glass and then raised by 28% (the median by which the solid metals' calculated surface energies exceed their liquids' measured surface tensions), and were 0.76 J/m² too high on average, most of all on nitrides, SiC and diamond, and their differences were worse than predicting none (1.04 against 0.54 J/m²). The dipole is unchecked. Where two metals' barriers were calculated to differ by 0.65 eV or more, the measured difference was typically a third of that, so a ranking of metals is the calculation's, and may not hold in real contacts. The 25 electron barriers that were calculated at 0.6 eV or less, with 1.5 eV or more for holes, were 0.5 eV too low on average. About a fifth of the library was added after this comparison: most of its magnets, ordered alloys and semimetals, every crystal of over 24 atoms, and those with Pr, Nd or a noble gas. Eleven electron barriers with those metals, seven of them Cr's, were then 0.77 eV off, or 0.43 without Cr on BN, which was 2.2 eV too low. Three more were stopped unfinished.", "properties": {"electron barrier": {"bar": "missed, with an error in a change of substrate of 0.63 eV, against a bar of 0.40 and 1.31 for predicting no change", "least_change_taken_as_resolved": "0.65 eV"}, "hole barrier": {"bar": "missed, with an error in a change of substrate of 0.80 eV, against a bar of 0.40 and 1.71 for predicting no change", "least_change_taken_as_resolved": "0.8 eV"}}, "failed": {"a barrier's change between two metals on one substrate": "an error of 0.44 eV, against a bar of 0.40 and 0.38 for predicting no change", "work of separation": "an error in a change of 1.04 J/m², against a bar of 0.45 and 0.54 for predicting no change"}}, "warnings": ["Nothing tests whether the two crystals would react, or whether this interface could be grown. Other faces, endings or oxygen contents can give very different values."], "caution": "Some of these results are doubtful; see the notes after them.", "substrate": {"formula": "SiSe2", "space_group": "Ibam", "lattice_lengths_A": [6.008, 9.642, 5.851], "face": "(010)", "cells_in_the_ending": 1, "outer_planes_before_relaxing": "Se₂, Si₂ at 1.2 Å, Se₂ at 2.4 Å", "hse06_gap_eV": 2.66, "r2scan_rvv10_gap_without_spin_orbit_coupling_eV": 2.04, "spin_orbit_coupling_included": true, "bare_ionisation_energy_eV": 6.22, "bare_electron_affinity_eV": 3.56}, "film": {"formula": "YbHg", "space_group": "Pm-3m", "lattice_lengths_A": [3.637, 3.637, 3.637], "face": "(100)", "cells_in_the_ending": 1, "outer_planes_before_relaxing": "Yb, Hg at 1.8 Å", "note": "The lattice lengths are the unstrained crystal's, and the bare levels the strained film's.", "bare_work_function_eV": 3.06}, "fit": "5 cells of YbHg(100) on 2 of SiSe₂(010), with [02-1] along [101], in 70.3 Å² and 88 atoms; the film is strained by +4.5% and +1.7% in the plane and −3.5% along its normal", "values": {"electron_barrier_eV": 0.83, "hole_barrier_eV": 1.83, "work_of_separation_J_per_m2": 1.94, "shortest_distance_across_A": 2.83, "interface_dipole_eV": -1.33}, "standard_errors": {}, "definitions": {"electron_barrier_eV": "The substrate's conduction edge less the Fermi level.", "hole_barrier_eV": "The Fermi level less the substrate's valence edge.", "work_of_separation_J_per_m2": "The energy to part the interface into two relaxed slabs, with the film still strained.", "shortest_distance_across_A": "The shortest distance between an atom of the substrate and one of the film.", "interface_dipole_eV": "How far joining raises the film's levels against the substrate's, from where a common vacuum level puts them."}, "search": ["the learned potential PET-MAD, with D3's dispersion, relaxed 32 placings of 2 pairs of endings, and has a work of separation of 2.03 J/m² for this one", "SiSe₂ ends, before relaxing and in one cell of its face, in Se₂, Si₂ at 1.2 Å, Se₂ at 2.4 Å", "YbHg ends, before relaxing and in one cell of its face, in Yb, Hg at 1.8 Å", "the potential has no spin, and was given Ca in place of Yb"], "other_endings": [], "bonding": "shortest distance across 2.83 Å (Yb–Se, the film's atom first); contacts within 1.17 times their covalent radii and 0.7 Å of both atoms' shortest: Yb–Se 25.6 per nm² at 2.83–3.09 Å, Yb–Si 4.3 per nm² at 3.00–3.37 Å", "structure": {"cell_A": [[5.851, 6.008, 0.0], [-5.851, 6.008, 0.0], [0.0, 0.0, 46.08]], "symbols": "Se Se Si Si Se Se Se Se Si Si Se Se Se Se Si Si Se Se Se Se Si Si Se Se Se Se Si Si Se Se Se Se Si Si Se Se Se Se Si Si Se Se Se Se Si Si Se Se Hg Yb Hg Yb Hg Yb Hg Yb Hg Yb Hg Yb Hg Yb Hg Yb Hg Yb Hg Yb Hg Yb Hg Yb Hg Yb Hg Yb Hg Yb Hg Yb Hg Yb Hg Yb Hg Yb Hg Yb", "substrate_atoms": 48, "positions_from_the_learned_potential_A": [[-0.0, 4.27, 7.04], [-2.93, 7.78, 7.03], [-1.46, 9.02, 8.26], [1.46, 3.01, 8.25], [-0.0, 1.74, 9.46], [2.92, 4.28, 9.46], [-2.93, 7.29, 11.92], [-0.0, 4.73, 11.92], [-4.39, 6.01, 13.12], [-1.46, 6.01, 13.12], [2.93, 4.73, 14.31], [-0.0, 1.28, 14.31], [-0.0, 4.29, 16.74], [-2.93, 7.73, 16.74], [-1.46, 9.01, 17.94], [1.46, 3.0, 17.94], [0.0, 1.72, 19.13], [2.93, 4.29, 19.13], [-1.94, 7.28, 22.49], [0.81, 4.84, 21.73], [-3.65, 4.69, 21.64], [-1.39, 5.05, 22.54], [2.04, 3.26, 24.92], [-4.93, 5.68, 25.06], [-0.0, 10.27, 7.04], [2.92, 7.78, 7.03], [-1.46, 3.01, 8.26], [1.46, 9.02, 8.25], [-0.0, 7.75, 9.46], [-2.93, 4.28, 9.46], [2.93, 7.29, 11.92], [0.0, 10.73, 11.92], [1.46, 6.01, 13.12], [4.39, 6.01, 13.12], [-2.93, 4.73, 14.31], [-0.0, 7.29, 14.31], [0.0, 10.29, 16.74], [2.93, 7.73, 16.74], [-1.46, 3.0, 17.94], [1.46, 9.01, 17.94], [0.0, 7.73, 19.13], [-2.93, 4.29, 19.13], [4.47, 4.64, 22.29], [1.64, 8.56, 22.47], [2.46, 4.86, 23.31], [-0.47, 8.81, 23.49], [-1.36, 4.36, 24.78], [2.93, 6.56, 24.92], [-1.45, 4.3, 39.05], [-2.62, 6.71, 37.26], [-1.45, 4.31, 35.42], [-2.62, 6.71, 33.59], [-1.45, 4.31, 31.83], [-2.54, 6.68, 29.91], [-1.58, 4.19, 28.17], [-2.42, 6.88, 25.47], [2.06, 3.1, 39.05], [0.89, 5.5, 37.26], [2.06, 3.11, 35.42], [0.89, 5.51, 33.59], [2.06, 3.1, 31.83], [0.88, 5.49, 29.97], [2.12, 2.98, 28.21], [0.83, 5.41, 26.46], [3.23, 6.7, 39.05], [2.06, 9.11, 37.26], [3.23, 6.71, 35.42], [2.06, 9.11, 33.59], [3.23, 6.71, 31.83], [1.97, 9.11, 29.9], [3.23, 6.82, 28.2], [1.91, 9.14, 25.49], [-4.96, 5.5, 39.05], [-0.28, 1.9, 37.26], [-4.96, 5.51, 35.42], [-0.28, 1.9, 33.59], [-4.96, 5.51, 31.83], [-0.26, 1.9, 29.91], [-4.83, 5.56, 28.09], [-0.38, 1.93, 25.92], [-0.28, 7.9, 39.05], [-1.45, 10.31, 37.26], [-0.28, 7.91, 35.42], [-1.45, 10.31, 33.59], [-0.28, 7.91, 31.83], [-1.44, 10.35, 29.89], [-0.33, 7.95, 27.96], [-1.37, 10.37, 26.08]], "relaxed_positions_A": [[-0.0, 4.27, 7.04], [-2.93, 7.78, 7.03], [-1.46, 9.02, 8.26], [1.46, 3.01, 8.25], [-0.0, 1.74, 9.46], [2.92, 4.28, 9.46], [-2.93, 7.29, 11.92], [0.0, 4.73, 11.92], [-4.39, 6.01, 13.12], [-1.46, 6.01, 13.12], [2.93, 4.73, 14.31], [0.0, 1.28, 14.31], [0.0, 4.29, 16.74], [-2.93, 7.73, 16.74], [-1.46, 9.01, 17.94], [1.46, 3.0, 17.94], [0.0, 1.72, 19.13], [2.93, 4.29, 19.13], [-1.98, 7.25, 22.67], [0.65, 4.76, 21.74], [-3.97, 4.93, 22.27], [-1.48, 5.01, 22.73], [2.08, 3.3, 24.96], [-4.85, 5.64, 24.7], [-0.0, 10.27, 7.04], [2.92, 7.78, 7.03], [-1.46, 3.01, 8.26], [1.46, 9.02, 8.25], [-0.0, 7.75, 9.46], [-2.93, 4.28, 9.46], [2.93, 7.29, 11.92], [0.0, 10.73, 11.92], [1.46, 6.01, 13.12], [4.39, 6.01, 13.12], [-2.93, 4.73, 14.31], [0.0, 7.29, 14.31], [0.0, 10.29, 16.74], [2.93, 7.73, 16.74], [-1.46, 3.0, 17.94], [1.46, 9.01, 17.94], [0.0, 7.73, 19.13], [-2.93, 4.29, 19.13], [4.37, 4.55, 22.23], [1.52, 8.64, 22.63], [2.38, 4.88, 23.27], [-0.56, 8.86, 23.64], [-1.33, 4.34, 24.98], [2.98, 6.57, 24.91], [-1.39, 4.28, 38.9], [-2.57, 6.68, 37.11], [-1.39, 4.29, 35.26], [-2.57, 6.69, 33.43], [-1.4, 4.28, 31.68], [-2.49, 6.68, 29.77], [-1.48, 4.19, 28.17], [-2.43, 6.9, 25.64], [2.12, 3.07, 38.9], [0.94, 5.48, 37.11], [2.12, 3.09, 35.26], [0.94, 5.49, 33.43], [2.11, 3.08, 31.68], [0.94, 5.49, 29.88], [2.15, 3.01, 28.15], [0.9, 5.45, 26.47], [3.29, 6.68, 38.9], [2.11, 9.09, 37.11], [3.29, 6.69, 35.26], [2.11, 9.09, 33.43], [3.28, 6.69, 31.68], [2.01, 9.07, 29.76], [3.34, 6.76, 28.15], [1.91, 9.13, 25.62], [-4.91, 5.48, 38.9], [-0.23, 1.88, 37.11], [-4.9, 5.49, 35.26], [-0.23, 1.88, 33.43], [-4.91, 5.49, 31.68], [-0.2, 1.88, 29.82], [-4.84, 5.53, 28.04], [-0.27, 1.85, 25.97], [-0.22, 7.88, 38.9], [-1.4, 10.29, 37.11], [-0.22, 7.89, 35.26], [-1.4, 10.29, 33.43], [-0.23, 7.89, 31.68], [-1.39, 10.32, 29.8], [-0.29, 7.95, 27.9], [-1.32, 10.4, 26.1]], "largest_force_eV_per_A": 0.041}, "notes_on_the_results": {"known_limit": "The crystals have begun to react or mix, which the values include, where atoms have lost at least half of their shortest bonds to their own crystal and are bonded to the other: 4 Se of SiSe₂ (from Si to Yb). Against measurements of liquid metals on crystals with a gap, this method's works of separation did worse than predicting no change. They are those of ideal, clean faces, and can be many times the measured ones, above all on diamond, SiC and nitrides. Our DFT code often warns that a k-mesh, which is shifted off Γ, lacks the crystal's symmetry. For 107 bulk crystals with that warning, the HSE06 gaps were within 0.1 eV of VASP's. Its effect on the slabs is untested. ", "warnings": ["The joined cell has rearranged, moving an atom of Si in SiSe₂ by 3.4 Å, and another search could end elsewhere."]}, "run_times": ["structure search with the learned potential PET-MAD and D3 (88 atoms): 155 s on 16 vCPUs (AMD EPYC).", "r²SCAN+rVV10 potentials and edges of a bulk crystal in our DFT code (6 atoms): 6 s on 16 vCPUs (AMD EPYC).", "HSE06 band edges of a bulk crystal in our DFT code (6 atoms): 11 s on 16 vCPUs (AMD EPYC).", "r²SCAN+rVV10 relaxation of a slab in our DFT code, 2 runs (40 to 88 atoms): 572 to 1,633 s each on 16 vCPUs (AMD EPYC, Intel Xeon).", "r²SCAN+rVV10 single point of a slab in our DFT code, 2 runs (40 to 88 atoms): 606 to 2,485 s each on 16 vCPUs (Intel Xeon).", "r²SCAN+rVV10 relaxation of a slab in our DFT code (48 atoms): 34 s on 16 vCPUs (Intel Xeon).", "r²SCAN+rVV10 single point of a slab in our DFT code (48 atoms): 83 s on 16 vCPUs (Intel Xeon)."]}